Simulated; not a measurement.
{"material": "amorphous Si₆₃La₃₇ oxide", "family": "silicate, aluminate and oxynitride glasses", "design": {"Al": 0, "Mg": 0, "Sr": 0, "La": 37, "Y": 0, "Sc": 0, "Ta": 0, "Ti": 0, "nitrogen": 0}, "nominal_atomic_percent": {"Si": 22.38, "La": 13.14, "O": 64.48}, "method": "One small cell of this glass, which a learned potential quenched from the melt. r²SCAN in the DFT code relaxed the atoms without spin, in a cell whose volume the potential had set, and HSE06 was run on the result. A gap lies between a cell's highest filled and lowest empty levels at Γ, so tail and defect states count. The formation energy is from the elements' crystals and O₂ and N₂ molecules, with no correction. The quench is many orders of magnitude faster than any real melt's, and the glass has no hydrogen or pores, so a deposited film may be denser or lighter. This composition may crystallise or unmix when it is really melted.", "check_against_measurements": "None of these values has been checked against measurements.", "atoms_in_the_cell": {"La": 10, "O": 49, "Si": 17}, "shows_crystalline_order": false, "formation_energy_ev_per_atom": -3.22, "r2scan_gap_ev": 4.623, "hse06_gap_ev": 5.792, "relaxation": {"converged": true, "steps": 9, "energy_change_ev": -0.148, "largest_force_left_ev_per_angstrom": 0.028}, "structure_from_the_learned_potential": {"cubic_cell_side_angstrom": 10.424, "positions_angstrom": {"La": [[6.992, 4.726, 7.871], [3.507, 7.307, 3.3], [4.922, 2.085, 9.857], [4.159, 3.16, 3.259], [1.753, 9.023, 6.606], [0.314, 1.178, 4.263], [1.136, 2.271, 9.293], [8.442, 3.136, 0.878], [7.085, 6.418, 4.15], [0.552, 5.164, 5.895]], "O": [[2.6, 4.902, 2.339], [4.968, 5.226, 6.95], [2.762, 6.195, 5.463], [9.828, 8.061, 7.52], [7.711, 3.957, 3.045], [7.736, 8.53, 6.007], [5.614, 8.725, 7.654], [7.704, 6.764, 8.513], [10.001, 6.98, 9.907], [4.111, 9.771, 9.464], [5.395, 7.982, 5.059], [1.346, 8.308, 4.335], [9.536, 6.846, 4.419], [7.032, 1.061, 9.91], [4.566, 1.358, 1.715], [3.422, 2.21, 7.969], [9.519, 9.315, 0.707], [3.148, 3.671, 5.595], [1.592, 10.29, 8.666], [8.136, 7.196, 1.379], [2.95, 3.239, 0.283], [9.101, 1.193, 2.102], [0.247, 7.361, 2.067], [10.009, 3.447, 4.437], [6.958, 1.999, 7.391], [2.237, 1.069, 5.806], [9.178, 2.18, 9.002], [2.331, 1.484, 3.032], [4.232, 7.128, 9.332], [1.163, 3.116, 7.078], [10.075, 10.041, 5.975], [6.126, 0.081, 5.776], [7.902, 4.602, 5.561], [1.967, 7.171, 7.962], [5.479, 2.51, 5.066], [6.249, 8.453, 10.295], [8.004, 1.939, 4.976], [6.605, 3.77, 9.982], [7.265, 9.541, 2.057], [5.76, 7.308, 2.294], [4.846, 5.272, 4.282], [3.465, 9.453, 2.578], [0.481, 3.815, 0.72], [9.749, 5.392, 7.771], [8.328, 10.246, 7.927], [9.59, 9.39, 3.317], [2.323, 0.421, 0.625], [2.179, 5.652, 10.214], [2.141, 8.251, 10.361]], "Si": [[8.958, 9.267, 6.826], [6.758, 8.135, 1.357], [6.128, 8.925, 6.119], [7.913, 1.239, 8.59], [8.81, 10.051, 1.997], [9.627, 7.68, 0.859], [8.367, 3.487, 4.461], [6.577, 1.622, 5.781], [9.299, 6.783, 8.448], [3.993, 5.15, 5.698], [2.007, 4.451, 0.886], [10.385, 7.94, 3.594], [2.593, 2.439, 6.6], [2.496, 9.741, 9.869], [2.589, 6.961, 9.412], [3.202, 0.506, 2.055], [5.118, 8.472, 9.163]]}}, "structure_relaxed_by_dft": {"cubic_cell_side_angstrom": 10.424, "positions_angstrom": {"La": [[6.881, 4.756, 7.887], [3.422, 7.241, 3.167], [4.905, 2.081, 9.84], [4.156, 3.13, 3.284], [1.862, 9.022, 6.582], [0.339, 1.159, 4.259], [1.127, 2.253, 9.265], [8.402, 3.152, 0.852], [7.084, 6.398, 4.114], [0.491, 5.12, 5.84]], "O": [[2.572, 4.917, 2.311], [4.862, 5.238, 6.947], [2.719, 6.259, 5.412], [9.865, 8.072, 7.565], [7.624, 3.921, 3.072], [7.794, 8.579, 6.049], [5.629, 8.672, 7.657], [7.746, 6.731, 8.542], [10.016, 6.952, 9.939], [4.113, 9.745, 9.422], [5.485, 7.947, 5.087], [1.371, 8.347, 4.285], [9.551, 6.859, 4.414], [7.06, 1.077, 9.957], [4.584, 1.362, 1.728], [3.395, 2.261, 7.95], [9.495, 9.311, 0.719], [3.067, 3.717, 5.552], [1.607, 10.256, 8.657], [8.128, 7.195, 1.387], [2.953, 3.234, 0.277], [9.098, 1.196, 2.104], [0.247, 7.366, 2.076], [9.954, 3.388, 4.367], [6.906, 2.005, 7.451], [2.287, 1.07, 5.777], [9.151, 2.251, 9.012], [2.337, 1.446, 3.008], [4.295, 7.096, 9.399], [1.11, 3.062, 7.02], [10.151, 10.032, 6.003], [6.081, 0.075, 5.83], [7.927, 4.601, 5.573], [2.08, 7.222, 7.969], [5.419, 2.52, 5.17], [6.291, 8.514, 10.29], [7.947, 1.922, 5.019], [6.558, 3.78, 10.001], [7.252, 9.534, 2.088], [5.733, 7.289, 2.256], [4.805, 5.287, 4.255], [3.471, 9.417, 2.51], [0.474, 3.819, 0.678], [9.835, 5.405, 7.782], [8.382, 10.296, 7.95], [9.584, 9.403, 3.324], [2.371, 0.451, 0.583], [2.192, 5.64, 10.192], [2.202, 8.238, 10.408]], "Si": [[9.023, 9.288, 6.87], [6.746, 8.146, 1.361], [6.182, 8.917, 6.145], [7.916, 1.271, 8.622], [8.792, 10.06, 2.006], [9.627, 7.684, 0.868], [8.317, 3.455, 4.472], [6.53, 1.626, 5.841], [9.339, 6.771, 8.461], [3.935, 5.203, 5.663], [2.002, 4.429, 0.864], [10.394, 7.963, 3.6], [2.579, 2.453, 6.572], [2.51, 9.727, 9.869], [2.644, 6.962, 9.434], [3.23, 0.487, 2.035], [5.139, 8.461, 9.175]]}}, "run_times": ["a learned potential's quench at 7 K/ps in LAMMPS, 4 melts to a run, 4 runs (397 atoms): 3,034 to 3,606 s each on 4 vCPUs (AMD EPYC).", "a learned potential's quench of 6 small cells in LAMMPS (79 atoms): 120 s on 4 vCPUs (AMD EPYC).", "r²SCAN relaxation, 6 runs (76 to 79 atoms): 37 to 114 s each on 16 vCPUs (Intel Xeon).", "r²SCAN single point, 6 runs (76 to 79 atoms): 9 to 19 s each on 16 vCPUs (Intel Xeon).", "HSE06 single point, 6 runs (76 to 79 atoms): 30 to 39 s each on 16 vCPUs (Intel Xeon)."]}